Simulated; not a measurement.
{"material": "P-4m2 AlGaAs₂(001) [zincblende (100)] on I4/mcm AgAuF₄(100)", "family": "junctions of semiconductors and insulators", "design": {"substrate": "AgAuF4", "film": "AlGaAs2", "fit": 1}, "method": "One abrupt interface between two stoichiometric slabs in vacuum, at 0 K, with the film strained to the substrate. Indices are on the axes of each space group's standard setting. Each crystal was relaxed beforehand in r²SCAN+rVV10 in VASP. The learned potential PET-MAD ranked its faces and endings, and with D3 chose the arrangement, and but for magnetic metals and some other magnets set the film's thinning and inner displacements and each slab's far face, which DFT holds as they are. r²SCAN+rVV10 in our DFT code (PAW, 480 eV, dipole correction) relaxed up to 6 Å on each side of the interface, and the same atoms of each slab alone, for up to three pairs of endings. The values are those of the pair with the highest work of separation less the cost of its two cuts, which is the potential's less what the bare slabs gain in DFT. A further search with PET-MAD and D3 then tried AlGaAs₂(001) with endings that keep alternate atoms of a plane, as on a chessboard. Its best pair of endings was relaxed in the same way, with its next if that was within 0.5 J/m², unless the potential put them over 1.5 J/m² behind the first search's best. They're ranked against single points of the first search's leading pair on that build, whose relaxed bare substrate they use where they share it. In that ranking the cuts' costs are from the bare slabs' DFT energies, with the potential's allowance for one face of a slab having relaxed more than the other. Any lead of under 0.4 J/m² then counts as a tie, as does one against a further pair that rests on the cost of a slab whose two faces are unlike. Band edges are those of the unstrained bulk crystals in HSE06, plus any spin–orbit shift, lined up by the atoms' potentials in each slab's middle, and followed to the interface along any field there. The spin–orbit shifts of AgAuF₄ and AlGaAs₂ are from r²SCAN in VASP.", "check_against_measurements": {"summary": "The valence offsets were compared with published measurements on 103 pairs, whatever face was measured, and the conduction offsets on 40, many of them derived from measured gaps. They were 0.91 and 0.93 eV off (root mean square). Half of the valence offsets were within 0.38 eV, but 19 missed by over 1 eV, and the worst by 3.9 eV. Sorted afterwards, those with a face that is said to be made neutral by a partly filled plane, or with a warning of a field, did no better than predicting no change, and those with a gap of over 6 eV were about 1.2 eV off. The work and the dipole are unchecked. About a fifth of the library was added after this comparison: most of its magnets, ordered alloys and semimetals, every crystal of over 24 atoms, and those with Pr, Nd or a noble gas.", "properties": {"valence offset": {"bar": "missed, with a mean error in a change of 0.92 eV, against a bar of 0.35 and 1.76 for predicting no change", "least_change_taken_as_resolved": "0.95 eV"}, "conduction offset": {"bar": "missed, with a mean error in a change of 0.70 eV, against a bar of 0.35 and 1.42 for predicting no change", "least_change_taken_as_resolved": "0.95 eV"}}}, "known_limit": "Our DFT code often warns that a k-mesh, which is shifted off Γ, lacks the crystal's symmetry. For 107 bulk crystals with that warning, the HSE06 gaps were within 0.1 eV of VASP's. Its effect on the slabs is untested.", "warnings": ["Under this face, AlGaAs₂'s ordered cell has planes with unlike shares of Ga and Al, where a random alloy's are alike. So its bare levels and the values belong to this ordering and ending, and needn't be the alloy's.", "AlGaAs₂ is a small ordered cell, which stands for a crystal whose mixed atoms are usually disordered. Its gap and band edges may differ from a random one's by a few tenths of an eV.", "Nothing tests how far the two crystals would react in time, or whether this interface could be grown. Other faces, endings or oxygen contents can give very different values."], "caution": "Some of these results are doubtful; see the notes after them.", "substrate": {"formula": "AgAuF4", "space_group": "I4/mcm", "lattice_lengths_A": [5.623, 5.623, 10.803], "face": "(100)", "cells_in_the_ending": 1, "outer_planes_before_relaxing": "F₄, Ag₂Au₂ at 1.0 Å, F₄ at 2.0 Å, F₄ at 2.8 Å", "on_the_relaxed_bare_face": "each element's outermost atom lies at a depth of 0.0 Å for F, 0.9 Å for Au and 1.0 Å for Ag", "hse06_gap_eV": 2.3, "r2scan_rvv10_gap_without_spin_orbit_coupling_eV": 1.04, "spin_orbit_coupling_included": true, "bare_ionisation_energy_eV": 7.92, "bare_electron_affinity_eV": 5.62}, "film": {"formula": "AlGaAs2", "space_group": "P-4m2", "lattice_lengths_A": [3.996, 3.996, 5.672], "face": "(001)", "cells_in_the_ending": 2, "outer_planes_before_relaxing": "Al, As₂ at 1.4 Å, Ga₂ at 2.8 Å", "on_the_relaxed_bare_face": "each element's outermost atom lies at a depth of 0.0 Å for Al, 0.0 Å for As and 1.6 Å for Ga", "note": "The lattice lengths are the unstrained crystal's, and the bare levels the strained film's.", "hse06_gap_eV": 1.75, "r2scan_rvv10_gap_without_spin_orbit_coupling_eV": 1.46, "spin_orbit_coupling_included": true, "bare_ionisation_energy_eV": 5.08, "bare_electron_affinity_eV": 3.33}, "fit": "4 cells of AlGaAs₂(001) on 1 of AgAuF₄(100), with [1-10] along [010], in 60.7 Å² and 160 atoms; the film is strained by −0.5% and −4.4% in the plane and +2.4% along its normal", "values": {"valence_offset_eV": 1.48, "conduction_offset_eV": 0.93, "work_of_separation_J_per_m2": 4.12, "shortest_distance_across_A": 1.68, "interface_dipole_eV": -1.36, "alignment": "staggered (type II), with the lower conduction edge in AgAuF₄ and the higher valence edge in AlGaAs₂"}, "standard_errors": {"work_of_separation_J_per_m2": 0.06, "valence_offset_eV": 0.27, "conduction_offset_eV": 0.27, "interface_dipole_eV": 0.16, "shortest_distance_across_A": 0.01}, "definitions": {"valence_offset_eV": "The film's valence edge less the substrate's.", "conduction_offset_eV": "The film's conduction edge less the substrate's.", "work_of_separation_J_per_m2": "The energy to part the interface into two relaxed slabs, with the film still strained.", "shortest_distance_across_A": "The shortest distance between an atom of the substrate and one of the film.", "interface_dipole_eV": "How far joining raises the film's levels against the substrate's, from where a common vacuum level puts them.", "standard_errors": "Rough allowances for tied endings, a field in a slab, charge in r²SCAN's bands or a semimetal's gap on the k-mesh. They aren't statistical, and leave out the method's own error."}, "search": ["the learned potential PET-MAD, with D3's dispersion, relaxed 32 placings in its first search and 30 more in its further one, and has a work of separation of 4.06 J/m² for the reported placing", "AgAuF₄ ends, before relaxing and in one cell of its face, in F₄, Ag₂Au₂ at 1.0 Å, F₄ at 2.0 Å, F₄ at 2.8 Å", "AlGaAs₂(001) is made neutral by a partly filled outer plane, and ends, before relaxing and in 2 cells of its face, in Al, As₂ at 1.4 Å, Ga₂ at 2.8 Å", "AlGaAs₂'s indices are on its ordered cell's axes, and its (001) is the (100) face of its parent zincblende"], "other_endings": null, "bonding": "shortest distance across 1.68 Å (Al–F, the film's atom first); contacts within 1.17 times their covalent radii and 0.7 Å of both atoms' shortest: Al–F 9.9 per nm² at 1.68–1.71 Å, As–Au 3.3 per nm² at 2.33–2.40 Å", "structure": {"cell_A": [[5.623, 0.0, 0.0], [0.0, 10.803, 0.0], [0.0, 0.0, 60.48]], "symbols": "F F F F Ag Ag Au Au F F F F F F F F Ag Ag Au Au F F F F F F F F Ag Ag Au Au F F F F F F F F Ag Ag Au Au F F F F F F F F Ag Ag Au Au F F F F F F F F Ag Ag Au Au F F F F F F F F Ag Ag Au Au F F F F F F F F Ag Ag Au Au F F F F Al As As Ga Ga As As Al Al As As Ga Ga As As Al Al As As Ga Ga As As Al Al As As Ga Ga As As Al Al As As Ga Ga As As Al Al As As Ga Ga As As Al Al As As Ga Ga As As Al Al As As Ga Ga As As Al", "substrate_atoms": 96, "positions_from_the_learned_potential_A": [[1.2, 6.76, 7.89], [4.45, 9.42, 7.9], [1.19, 4.03, 7.89], [4.43, 1.35, 7.89], [2.81, 2.69, 8.87], [2.81, 8.1, 8.87], [0.16, 5.4, 8.79], [5.47, 10.8, 8.78], [4.7, 4.04, 9.69], [0.91, 1.36, 9.69], [4.72, 6.76, 9.69], [0.93, 9.44, 9.7], [3.75, 1.38, 10.75], [1.87, 4.01, 10.75], [3.76, 9.42, 10.75], [1.87, 6.78, 10.75], [0.0, 8.1, 11.66], [5.62, 2.7, 11.66], [2.78, 10.8, 11.71], [2.85, 5.4, 11.71], [1.8, 9.42, 12.68], [3.82, 6.78, 12.68], [1.8, 1.38, 12.68], [3.82, 4.02, 12.68], [0.98, 6.78, 13.58], [4.64, 9.42, 13.58], [0.98, 4.02, 13.58], [4.64, 1.38, 13.58], [2.81, 2.7, 14.57], [2.81, 8.1, 14.57], [5.62, 5.4, 14.57], [5.62, 0.0, 14.57], [4.64, 4.02, 15.55], [0.98, 1.38, 15.55], [4.64, 6.78, 15.55], [0.98, 9.42, 15.55], [3.79, 1.38, 16.39], [1.83, 4.02, 16.39], [3.79, 9.42, 16.39], [1.83, 6.78, 16.39], [5.62, 8.1, 17.38], [5.62, 2.7, 17.38], [2.81, 0.0, 17.38], [2.81, 5.4, 17.38], [1.83, 9.42, 18.36], [3.79, 6.78, 18.36], [1.83, 1.38, 18.36], [3.79, 4.02, 18.36], [0.98, 6.78, 19.21], [4.64, 9.42, 19.21], [0.98, 4.02, 19.21], [4.64, 1.38, 19.21], [2.81, 2.7, 20.19], [2.81, 8.1, 20.19], [5.62, 5.4, 20.19], [5.62, 0.0, 20.19], [4.64, 4.02, 21.17], [0.98, 1.38, 21.17], [4.64, 6.78, 21.17], [0.98, 9.42, 21.17], [3.79, 1.38, 22.02], [1.83, 4.02, 22.02], [3.79, 9.42, 22.02], [1.83, 6.78, 22.02], [5.62, 8.1, 23.0], [5.62, 2.7, 23.0], [2.81, 0.0, 23.0], [2.81, 5.4, 23.0], [1.83, 9.42, 23.98], [3.79, 6.78, 23.98], [1.83, 1.38, 23.98], [3.79, 4.02, 23.98], [1.17, 6.77, 24.94], [4.59, 9.55, 25.02], [0.92, 4.0, 25.0], [4.87, 1.45, 25.18], [2.8, 2.63, 25.77], [2.75, 8.27, 25.94], [5.57, 5.52, 25.76], [0.06, 10.74, 26.1], [4.27, 4.32, 26.58], [1.23, 1.14, 27.1], [4.63, 7.05, 26.53], [0.85, 9.24, 27.08], [4.24, 1.41, 28.72], [2.53, 3.41, 28.19], [3.59, 9.44, 27.98], [0.18, 5.5, 28.59], [5.21, 7.89, 28.69], [0.2, 3.13, 27.89], [2.92, 9.75, 29.88], [1.08, 4.83, 30.31], [0.93, 7.71, 30.78], [2.77, 6.91, 28.65], [1.91, 1.98, 30.3], [4.25, 3.72, 30.25], [0.24, 8.38, 52.57], [1.89, 1.38, 52.59], [4.23, 9.99, 52.59], [3.06, 2.98, 51.07], [0.25, 0.28, 51.05], [1.65, 9.72, 49.57], [4.47, 1.64, 49.57], [0.25, 8.38, 48.13], [3.06, 0.28, 48.13], [1.65, 1.63, 46.68], [4.47, 9.74, 46.68], [3.06, 2.98, 45.23], [0.25, 0.28, 45.23], [1.66, 9.73, 43.77], [4.47, 1.63, 43.77], [0.25, 8.38, 42.32], [3.06, 0.28, 42.32], [1.65, 1.63, 40.87], [4.47, 9.74, 40.87], [3.06, 2.98, 39.42], [0.25, 0.28, 39.42], [1.66, 9.73, 37.97], [4.47, 1.63, 37.97], [0.23, 8.4, 36.58], [3.09, 0.25, 36.46], [1.62, 1.61, 35.06], [4.59, 9.71, 35.04], [3.19, 2.78, 33.64], [0.31, 0.28, 33.44], [2.38, 10.24, 32.12], [4.14, 1.18, 32.07], [3.26, 2.56, 29.48], [0.24, 2.98, 52.57], [1.89, 6.78, 52.59], [4.23, 4.58, 52.59], [3.06, 8.38, 51.07], [0.25, 5.68, 51.05], [1.65, 4.32, 49.57], [4.47, 7.05, 49.57], [0.25, 2.98, 48.13], [3.06, 5.68, 48.13], [1.65, 7.04, 46.68], [4.47, 4.34, 46.68], [3.06, 8.38, 45.23], [0.25, 5.68, 45.23], [1.66, 4.33, 43.77], [4.47, 7.03, 43.77], [0.25, 2.98, 42.32], [3.06, 5.68, 42.32], [1.65, 7.04, 40.87], [4.47, 4.34, 40.87], [3.06, 8.38, 39.42], [0.25, 5.68, 39.42], [1.66, 4.33, 37.97], [4.47, 7.03, 37.97], [0.27, 2.96, 36.54], [3.03, 5.71, 36.48], [1.59, 7.14, 35.09], [4.47, 4.29, 35.09], [3.09, 8.41, 33.63], [0.25, 5.66, 33.68], [2.11, 4.69, 32.42], [3.87, 6.49, 32.23], [2.39, 6.95, 30.27]], "relaxed_positions_A": [[1.2, 6.76, 7.89], [4.45, 9.42, 7.9], [1.19, 4.03, 7.89], [4.43, 1.35, 7.89], [2.81, 2.69, 8.87], [2.81, 8.1, 8.87], [0.16, 5.4, 8.79], [5.47, 10.8, 8.78], [4.7, 4.04, 9.69], [0.91, 1.36, 9.69], [4.72, 6.76, 9.69], [0.93, 9.44, 9.7], [3.75, 1.38, 10.75], [1.87, 4.01, 10.75], [3.76, 9.42, 10.75], [1.87, 6.78, 10.75], [0.0, 8.1, 11.66], [5.62, 2.7, 11.66], [2.78, 10.8, 11.71], [2.85, 5.4, 11.71], [1.8, 9.42, 12.68], [3.82, 6.78, 12.68], [1.8, 1.38, 12.68], [3.82, 4.02, 12.68], [0.98, 6.78, 13.58], [4.64, 9.42, 13.58], [0.98, 4.02, 13.58], [4.64, 1.38, 13.58], [2.81, 2.7, 14.57], [2.81, 8.1, 14.57], [5.62, 5.4, 14.57], [5.62, 0.0, 14.57], [4.64, 4.02, 15.55], [0.98, 1.38, 15.55], [4.64, 6.78, 15.55], [0.98, 9.42, 15.55], [3.79, 1.38, 16.39], [1.83, 4.02, 16.39], [3.79, 9.42, 16.39], [1.83, 6.78, 16.39], [5.62, 8.1, 17.38], [5.62, 2.7, 17.38], [2.81, 0.0, 17.38], [2.81, 5.4, 17.38], [1.83, 9.42, 18.36], [3.79, 6.78, 18.36], [1.83, 1.38, 18.36], [3.79, 4.02, 18.36], [0.98, 6.78, 19.21], [4.64, 9.42, 19.21], [0.98, 4.02, 19.21], [4.64, 1.38, 19.21], [2.81, 2.7, 20.19], [2.81, 8.1, 20.19], [5.62, 5.4, 20.19], [5.62, 0.0, 20.19], [4.64, 4.02, 21.17], [0.98, 1.38, 21.17], [4.64, 6.78, 21.17], [0.98, 9.42, 21.17], [3.79, 1.38, 22.02], [1.83, 4.02, 22.02], [3.79, 9.42, 22.02], [1.83, 6.78, 22.02], [5.62, 8.1, 23.0], [5.62, 2.7, 23.0], [2.81, 0.0, 23.0], [2.81, 5.4, 23.0], [1.83, 9.42, 23.98], [3.79, 6.78, 23.98], [1.83, 1.38, 23.98], [3.79, 4.02, 23.98], [1.11, 6.84, 24.9], [4.63, 9.43, 24.97], [1.03, 4.04, 24.89], [4.78, 1.35, 25.01], [2.83, 2.6, 25.77], [2.75, 8.23, 26.0], [5.62, 5.47, 25.74], [0.01, 10.72, 26.02], [4.52, 4.09, 26.55], [1.08, 1.24, 26.99], [4.59, 6.89, 26.56], [0.84, 9.28, 27.05], [4.0, 1.37, 28.57], [2.46, 3.47, 28.01], [3.67, 9.49, 27.89], [0.06, 5.56, 28.61], [5.16, 7.85, 28.67], [0.15, 3.08, 28.27], [3.01, 9.76, 29.84], [1.1, 4.96, 30.29], [0.87, 7.79, 30.8], [2.6, 6.96, 28.63], [1.74, 1.9, 30.09], [4.12, 3.6, 30.14], [0.29, 8.35, 52.5], [1.94, 1.36, 52.52], [4.28, 9.96, 52.52], [3.11, 2.96, 51.0], [0.3, 0.25, 50.98], [1.71, 9.7, 49.5], [4.52, 1.62, 49.5], [0.3, 8.36, 48.06], [3.12, 0.26, 48.06], [1.71, 1.61, 46.61], [4.52, 9.71, 46.61], [3.12, 2.96, 45.16], [0.31, 0.26, 45.16], [1.71, 9.71, 43.7], [4.52, 1.61, 43.7], [0.3, 8.36, 42.25], [3.12, 0.26, 42.25], [1.71, 1.61, 40.8], [4.52, 9.71, 40.8], [3.12, 2.96, 39.35], [0.31, 0.26, 39.35], [1.71, 9.71, 37.9], [4.52, 1.61, 37.9], [0.28, 8.39, 36.52], [3.13, 0.24, 36.39], [1.67, 1.61, 34.97], [4.63, 9.67, 34.98], [3.24, 2.79, 33.53], [0.32, 0.27, 33.41], [2.43, 10.21, 32.13], [4.18, 1.16, 31.98], [3.07, 2.57, 29.31], [0.29, 2.95, 52.5], [1.94, 6.76, 52.52], [4.28, 4.56, 52.52], [3.11, 8.36, 51.0], [0.3, 5.66, 50.98], [1.71, 4.3, 49.5], [4.52, 7.02, 49.5], [0.3, 2.96, 48.06], [3.12, 5.66, 48.06], [1.71, 7.01, 46.61], [4.52, 4.31, 46.61], [3.12, 8.36, 45.16], [0.31, 5.66, 45.16], [1.71, 4.31, 43.7], [4.52, 7.01, 43.7], [0.3, 2.96, 42.25], [3.12, 5.66, 42.25], [1.71, 7.01, 40.8], [4.52, 4.31, 40.8], [3.12, 8.36, 39.35], [0.31, 5.66, 39.35], [1.71, 4.31, 37.9], [4.52, 7.01, 37.9], [0.32, 2.95, 36.47], [3.08, 5.68, 36.41], [1.64, 7.12, 35.03], [4.52, 4.26, 35.01], [3.17, 8.33, 33.57], [0.3, 5.66, 33.62], [2.16, 4.71, 32.35], [3.91, 6.47, 32.1], [2.43, 7.35, 30.25]], "largest_force_eV_per_A": 0.031}, "notes_on_the_results": {"warnings": ["AlGaAs₂'s bare levels, and so the dipole, are those of its partly filled plane, and may be far from a real surface's. So may the line-up, where the crystals hardly bond.", "The joined cell has rearranged, moving an atom of Au in AgAuF₄ by 2.4 Å and an atom of Al in AlGaAs₂ by 2.7 Å, and another search could end elsewhere.", "The crystals have begun to react or mix, and the values include that. These atoms have lost at least half of their shortest bonds to their own crystal, and are bonded to the other: 6 F of AgAuF₄ (from Au to Al), 2 Au of AgAuF₄ (from F to As) and 2 Al of AlGaAs₂ (from As to F).", "Alone, the slab of AlGaAs₂ has rearranged, moving an atom of Al by 1.3 Å. Its bare levels are that slab's, and the work is measured against it.", "Another arrangement ties with the reported one, so its values could have come first.", "The comparison with measurements was made on an earlier build than this pair's runs, and wasn't repeated on theirs."], "why_null": "Values of other_endings that aren't known to be sound are left out."}, "run_times": ["structure search with the learned potential PET-MAD and D3 (160 atoms): 504 s on 16 vCPUs (Intel Xeon).", "r²SCAN+rVV10 potentials and edges of a bulk crystal in our DFT code, 2 runs (4 to 12 atoms): 5 to 7 s each on 16 vCPUs (AMD EPYC, Intel Xeon).", "HSE06 band edges of a bulk crystal in our DFT code, 2 runs (4 to 12 atoms): 8 to 9 s each on 16 vCPUs (AMD EPYC).", "r²SCAN+rVV10 relaxation of a slab in our DFT code, 3 runs (64 to 160 atoms): 137 to 711 s each on 16 vCPUs (AMD EPYC, Intel Xeon).", "r²SCAN+rVV10 single point of a slab in our DFT code, 3 runs (64 to 160 atoms): 34 to 335 s each on 16 vCPUs (AMD EPYC, Intel Xeon).", "structure search with the learned potential PET-MAD and D3 (160 atoms): 615 s on 16 vCPUs (Intel Xeon).", "r²SCAN+rVV10 single point of a slab in our DFT code, 3 runs (160 atoms): 186 to 620 s each on 16 vCPUs (AMD EPYC, Intel Xeon).", "r²SCAN+rVV10 single point of a slab in our DFT code, 4 runs (64 to 96 atoms): 106 to 182 s each on 8 vCPUs (Intel Xeon).", "potentials and band edges of a bulk crystal in our DFT code, in r²SCAN+rVV10, 2 runs (4 to 12 atoms): 5 to 8 s each on 16 vCPUs (AMD EPYC, Intel Xeon).", "r²SCAN+rVV10 relaxation of a slab in our DFT code, 2 runs (160 atoms): 425 to 1,453 s each on 32 vCPUs (Intel Xeon).", "r²SCAN+rVV10 relaxation of a slab in our DFT code, 2 runs (64 atoms): 175 to 299 s each on 16 vCPUs (Intel Xeon).", "energies of bare slabs, with their faces cut and relaxed, in the learned potential PET-MAD with D3, 2 runs (64 atoms): 29 to 31 s each on 4 vCPUs (AMD EPYC).", "HSE06 band edges of AgAuF₄, at listed points and over the zone, in our DFT code (12 atoms): 14 s on 16 vCPUs (AMD EPYC).", "HSE06 band edges of AlGaAs₂, at listed points and over the zone, in our DFT code (4 atoms): 11 s on 16 vCPUs (AMD EPYC)."]}